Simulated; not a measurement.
{"material": "Pnnm Pd₂B(101) on P4/nmm SnO(001)", "family": "metals on semiconductors and insulators", "design": {"substrate": "SnO", "film": "Pd2B", "fit": 1}, "method": "One abrupt interface between two stoichiometric slabs in vacuum, at 0 K, with the film strained to the substrate. Indices are on the axes of each space group's standard setting. Each crystal was relaxed beforehand in r²SCAN+rVV10 in VASP. The learned potential PET-MAD ranked its faces and endings, and with D3 chose the arrangement, and but for magnetic metals and some other magnets set the film's thinning and inner displacements and each slab's far face, which DFT holds as they are. r²SCAN+rVV10 in our DFT code (PAW, 480 eV, dipole correction) relaxed up to 6 Å on each side of the interface, and the same atoms of each slab alone, for up to three pairs of endings. The values are those of the pair with the highest work of separation less the cost of its two cuts, which is the potential's less what the bare slabs gain in DFT. Band edges are those of the unstrained bulk crystals in HSE06, plus any spin–orbit shift from r²SCAN in VASP, lined up by the atoms' potentials in each slab's middle, and followed to the interface along any field there.", "check_against_measurements": {"summary": "The barriers were compared with published measurements on 249 pairs, whatever face was measured and with a pair's two barriers related by its measured gap, and were 0.45 eV off for electrons and 0.53 for holes (root mean square), with the largest misses on wide gaps. Their differences between two substrates under one metal beat predicting none, though for electrons only narrowly without the gaps of over 5 eV, but those between two metals on one substrate didn't: they were 0.44 eV off against 0.38, though 70% of those measured at 0.2 eV or more had the right sign. The works were compared with those of 62 pairs, mostly from liquid drops on ceramics or glass and then raised by 28% (the median by which the solid metals' calculated surface energies exceed their liquids' measured surface tensions), and were 0.76 J/m² too high on average, most of all on nitrides, SiC and diamond, and their differences were worse than predicting none (1.04 against 0.54 J/m²). The dipole is unchecked. Where two metals' barriers were calculated to differ by 0.65 eV or more, the measured difference was typically a third of that, so a ranking of metals is the calculation's, and may not hold in real contacts. The 25 electron barriers that were calculated at 0.6 eV or less, with 1.5 eV or more for holes, were 0.5 eV too low on average. About a fifth of the library was added after this comparison: most of its magnets, ordered alloys and semimetals, every crystal of over 24 atoms, and those with Pr, Nd or a noble gas. Eleven electron barriers with those metals, seven of them Cr's, were then 0.77 eV off, or 0.43 without Cr on BN, which was 2.2 eV too low. Three more were stopped unfinished.", "properties": {"electron barrier": {"bar": "missed, with an error in a change of substrate of 0.63 eV, against a bar of 0.40 and 1.31 for predicting no change", "least_change_taken_as_resolved": "0.65 eV"}, "hole barrier": {"bar": "missed, with an error in a change of substrate of 0.80 eV, against a bar of 0.40 and 1.71 for predicting no change", "least_change_taken_as_resolved": "0.8 eV"}}, "failed": {"a barrier's change between two metals on one substrate": "an error of 0.44 eV, against a bar of 0.40 and 0.38 for predicting no change", "work of separation": "an error in a change of 1.04 J/m², against a bar of 0.45 and 0.54 for predicting no change"}}, "known_limit": "Against measurements of liquid metals on crystals with a gap, this method's works of separation did worse than predicting no change. They are those of ideal, clean faces, and can be many times the measured ones, above all on diamond, SiC and nitrides.", "warnings": ["Nothing tests how far the two crystals would react in time, or whether this interface could be grown. Other faces, endings or oxygen contents can give very different values."], "caution": "Some of these results are doubtful; see the notes after them.", "substrate": {"formula": "SnO", "space_group": "P4/nmm", "lattice_lengths_A": [3.797, 3.797, 4.771], "face": "(001)", "cells_in_the_ending": 1, "outer_planes_before_relaxing": "Sn, O₂ at 1.2 Å, Sn at 2.3 Å", "on_the_relaxed_bare_face": "each element's outermost atom lies at a depth of 0.0 Å for Sn and 1.2 Å for O", "hse06_gap_eV": 0.24, "r2scan_rvv10_gap_without_spin_orbit_coupling_eV": -0.01, "spin_orbit_coupling_included": true, "bare_ionisation_energy_eV": 4.38, "bare_electron_affinity_eV": 4.13}, "film": {"formula": "Pd2B", "space_group": "Pnnm", "lattice_lengths_A": [4.702, 5.133, 3.137], "face": "(101)", "cells_in_the_ending": 1, "outer_planes_before_relaxing": "Pd₂, B₂ at 0.7 Å, Pd₂ at 1.3 Å, Pd₂ at 2.6 Å", "on_the_relaxed_bare_face": "each element's outermost atom lies at a depth of 0.0 Å for Pd and 0.4 Å for B", "note": "The lattice lengths are the unstrained crystal's, and the bare levels the strained film's.", "bare_work_function_eV": 5.07}, "fit": "1 cell of Pd₂B(101) on 2 of SnO(001), with [10-1] along [110], in 28.8 Å² and 70 atoms; the film is strained by +4.6% and −5.0% in the plane and +0.2% along its normal", "values": {"electron_barrier_eV": -0.3, "hole_barrier_eV": 0.55, "work_of_separation_J_per_m2": 1.44, "shortest_distance_across_A": 2.64, "interface_dipole_eV": 1.24}, "standard_errors": {"electron_barrier_eV": 0.3, "hole_barrier_eV": 0.3, "interface_dipole_eV": 0.3}, "definitions": {"electron_barrier_eV": "The substrate's conduction edge less the Fermi level.", "hole_barrier_eV": "The Fermi level less the substrate's valence edge.", "work_of_separation_J_per_m2": "The energy to part the interface into two relaxed slabs, with the film still strained.", "shortest_distance_across_A": "The shortest distance between an atom of the substrate and one of the film.", "interface_dipole_eV": "How far joining raises the film's levels against the substrate's, from where a common vacuum level puts them.", "standard_errors": "Rough allowances for tied endings, a field in a slab, charge in r²SCAN's bands or a semimetal's gap on the k-mesh. They aren't statistical, and leave out the method's own error."}, "search": ["the learned potential PET-MAD, with D3's dispersion, relaxed 32 placings, and has a work of separation of 1.37 J/m² for this one", "SnO ends, before relaxing and in one cell of its face, in Sn, O₂ at 1.2 Å, Sn at 2.3 Å", "Pd₂B ends, before relaxing and in one cell of its face, in Pd₂, B₂ at 0.7 Å, Pd₂ at 1.3 Å, Pd₂ at 2.6 Å"], "other_endings": [], "bonding": "shortest distance across 2.64 Å (Pd–Sn, the film's atom first); contacts within 1.17 times their covalent radii and 0.7 Å of both atoms' shortest: Pd–Sn 20.8 per nm² at 2.64–3.23 Å", "structure": {"cell_A": [[3.797, 3.797, 0.0], [-3.797, 3.797, 0.0], [0.0, 0.0, 50.4]], "symbols": "Sn O O Sn Sn O O Sn Sn O O Sn Sn O O Sn Sn O O Sn Sn O O Sn Sn O O Sn Sn O O Sn Sn O O Sn Sn O O Sn Pd Pd B B Pd Pd Pd Pd B B Pd Pd Pd Pd B B Pd Pd Pd Pd B B Pd Pd Pd Pd B B Pd Pd", "substrate_atoms": 40, "positions_from_the_learned_potential_A": [[-0.0, 1.9, 7.69], [3.79, 3.8, 8.85], [1.89, 1.9, 8.85], [-1.9, 3.8, 10.0], [0.0, 1.9, 12.59], [0.0, 0.0, 13.75], [1.9, 1.9, 13.75], [-1.9, 3.8, 14.9], [0.0, 1.9, 17.36], [0.0, 0.0, 18.52], [1.9, 1.9, 18.52], [-1.9, 3.8, 19.67], [0.0, 1.9, 22.14], [0.0, 0.0, 23.29], [1.9, 1.9, 23.29], [-1.9, 3.8, 24.44], [0.05, 1.87, 27.1], [-3.76, 3.77, 28.41], [1.88, 1.92, 28.41], [-1.85, 3.75, 29.38], [-0.0, 5.7, 7.69], [-0.01, 3.8, 8.85], [1.89, 5.7, 8.85], [1.89, 3.8, 10.0], [-0.0, 5.7, 12.59], [0.0, 3.8, 13.75], [-1.9, 1.9, 13.75], [1.9, 3.8, 14.9], [-0.0, 5.7, 17.36], [0.0, 3.8, 18.52], [-1.9, 1.9, 18.52], [1.9, 3.8, 19.67], [-0.0, 5.7, 22.14], [0.0, 3.8, 23.29], [-1.9, 1.9, 23.29], [1.9, 3.8, 24.44], [-0.02, 5.73, 27.1], [-0.01, 3.79, 28.13], [1.91, 5.68, 28.13], [1.86, 3.84, 29.38], [-1.42, 5.38, 42.71], [-0.32, 0.49, 42.71], [1.62, 3.49, 42.35], [-2.21, 3.53, 42.35], [1.08, 5.47, 41.63], [-0.23, 2.99, 41.63], [-2.67, 4.17, 40.32], [2.27, 3.03, 40.31], [0.42, 2.31, 39.71], [0.41, 6.12, 39.7], [-0.22, 4.27, 38.99], [-1.44, 1.69, 38.99], [-0.13, 6.78, 37.76], [1.08, 1.79, 37.76], [-0.78, 1.12, 37.08], [-0.78, 4.92, 37.08], [-1.44, 3.07, 36.39], [1.16, 4.26, 36.39], [-1.37, 5.57, 35.15], [-0.13, 0.53, 35.15], [1.82, 3.71, 34.45], [-1.99, 3.72, 34.45], [1.1, 5.65, 33.86], [-0.05, 3.0, 33.87], [-2.62, 4.28, 32.45], [2.37, 3.08, 32.44], [0.47, 2.36, 31.96], [0.46, 6.16, 31.95], [-0.09, 4.3, 31.29], [-1.4, 1.81, 31.29]], "relaxed_positions_A": [[-0.0, 1.9, 7.69], [3.79, 3.8, 8.85], [1.89, 1.9, 8.85], [-1.9, 3.8, 10.0], [0.0, 1.9, 12.59], [0.0, 0.0, 13.75], [1.9, 1.9, 13.75], [-1.9, 3.8, 14.9], [0.0, 1.9, 17.36], [0.0, 0.0, 18.52], [1.9, 1.9, 18.52], [-1.9, 3.8, 19.67], [0.0, 1.9, 22.14], [0.0, 0.0, 23.29], [1.9, 1.9, 23.29], [-1.9, 3.8, 24.44], [0.04, 1.89, 27.03], [-3.72, 3.79, 28.33], [1.89, 1.98, 28.33], [-1.83, 3.77, 29.34], [-0.0, 5.7, 7.69], [-0.01, 3.8, 8.85], [1.89, 5.7, 8.85], [1.89, 3.8, 10.0], [0.0, 5.7, 12.59], [0.0, 3.8, 13.75], [-1.9, 1.9, 13.75], [1.9, 3.8, 14.9], [0.0, 5.7, 17.36], [0.0, 3.8, 18.52], [-1.9, 1.9, 18.52], [1.9, 3.8, 19.67], [0.0, 5.7, 22.14], [0.0, 3.8, 23.29], [-1.9, 1.9, 23.29], [1.9, 3.8, 24.44], [-0.01, 5.74, 27.03], [-0.06, 3.81, 28.04], [1.92, 5.63, 28.04], [1.88, 3.86, 29.34], [-1.44, 5.36, 42.68], [-0.34, 0.47, 42.68], [1.61, 3.47, 42.32], [-2.23, 3.51, 42.32], [1.07, 5.45, 41.6], [-0.25, 2.97, 41.6], [-2.69, 4.15, 40.29], [2.25, 3.01, 40.29], [0.4, 2.29, 39.68], [0.39, 6.1, 39.68], [-0.23, 4.25, 38.96], [-1.45, 1.67, 38.96], [-0.14, 6.76, 37.73], [1.06, 1.77, 37.73], [-0.8, 1.1, 37.05], [-0.8, 4.9, 37.05], [-1.45, 3.05, 36.36], [1.14, 4.24, 36.36], [-1.39, 5.55, 35.12], [-0.15, 0.51, 35.13], [1.79, 3.7, 34.42], [-2.0, 3.69, 34.42], [1.08, 5.62, 33.81], [-0.08, 2.98, 33.81], [-2.64, 4.28, 32.43], [2.38, 3.06, 32.43], [0.49, 2.35, 31.89], [0.45, 6.19, 31.89], [-0.07, 4.3, 31.25], [-1.4, 1.83, 31.25]], "largest_force_eV_per_A": 0.024}, "notes_on_the_results": {"warnings": ["r²SCAN all but closes SnO's gap, so its edges are less sure.", "The Fermi level has reached r²SCAN's own conduction band, whose carriers hold it back, so the barriers are less sure. The edges are read just behind the relaxed atoms.", "A negative barrier's size isn't reliable, since the edges were corrected after the charge had settled, and the k-mesh misses the band's extremum. It means that there is little or no barrier, and that the other is about the gap."]}, "run_times": ["structure search with the learned potential PET-MAD and D3 (70 atoms): 206 s on 16 vCPUs (AMD EPYC).", "r²SCAN+rVV10 potentials and edges of a bulk crystal in our DFT code (4 atoms): 7 s on 16 vCPUs (Intel Xeon).", "HSE06 band edges of a bulk crystal in our DFT code (4 atoms): 8 s on 16 vCPUs (AMD EPYC).", "r²SCAN+rVV10 relaxation of a slab in our DFT code, 3 runs (30 to 70 atoms): 64 to 442 s each on 16 vCPUs (Intel Xeon).", "r²SCAN+rVV10 single point of a slab in our DFT code, 3 runs (30 to 70 atoms): 30 to 177 s each on 16 vCPUs (Intel Xeon)."]}